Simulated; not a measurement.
{"property": "how strain changes a point defect's energies", "host": "In0.5Ga0.5As ordered in (001) planes", "formula": "InGaAs2", "defect": "Mo on a site of Ga", "symbol": "Mo_Ga", "method": "Plane-wave PAW DFT, in a supercell of 256 sites with one k-point away from Γ, Gaussian smearing of 0.01 eV and no symmetry, at 0 K and without vibrations, dispersion or spin–orbit coupling. Each charge starts from its own lowest site, structure and spin, which a search of many sites, rebonded shapes and random moves had found in r²SCAN and HSE06, without strain. HSE06 relaxed the atoms to 0.005 eV/Å without strain, and to 0.01 at each strain of the series. DD-r²SCAN and r²SCAN each moved the atoms again, without strain. Each method has its own lattice and elastic constants, and its cutoff's middle is 390 eV in HSE06, 450 eV in DD-r²SCAN and 450 eV in r²SCAN. DD-r²SCAN is a dielectric-dependent global hybrid on r²SCAN, whose 8.0% of exact exchange is the inverse of r²SCAN's optical permittivity. Each relaxed cell was searched for lower electronic states, with an open shell's net spin held. A strained one starts from the unstrained structure and magnetic order, so another form may come lower under strain. Dipoles come from the stress less the perfect supercell's, averaged over the defect's own symmetry. Charged formation energies have Kumagai and Oba's correction, with r²SCAN's static permittivity and its slope in the strain. Their dipoles take the band edge's own slope, in place of the program's estimated offset.", "known_error": "Against measurements, and as a share of their mean size, HSE06 missed the volumes of 12 dopants in Si, Ge, GaAs and diamond by 20% on average, the pressure shifts of 16 levels in Si, Ge, GaAs and InP by 19%, and the traceless dipoles of 6 defects in Si and diamond by 26%, with every clear sign right. Most of those levels' shifts are largely the band's own. No other host was checked, and so no oxide or nitride.", "definitions": "Strain and stress are positive in tension. The conventional cell's a lies along x and its b in the plane of x and y, and tensors are listed as xx, yy, zz, yz, xz and xy. The elastic dipole is minus the formation energy's slope in the strain, with the atoms' chemical potentials fixed. The relaxation volume is that energy's slope in the pressure, where 1 Å³ is 6.24 meV/GPa. It's the crystal's change of volume at a fixed number of sites. An atom's listed neighbours are only its nearest, and may leave out bonds that are over about a tenth longer. This ordered cell's [1 0 0] is zinc blende's [1 1 0]. A charged defect's values depend on where its electrons go, and have the Fermi level tied to the valence band's top unless they name the conduction band. Where a strain splits either edge, dipoles and slopes take its mean, while the series takes the highest valence state and the lowest conduction one. Under biaxial strain the crystal is a film on the named plane with a free face, and under uniaxial stress a bar along the named direction with free sides, both by linear elasticity. The values hold only for the printed form and its copies under the host's symmetry. Any form on an unlike site or along an unlike bond wasn't strained, though it can lie close in energy and have slopes of the other sign.", "notes": [], "host_crystal": {"space_group": "P-4m2", "a_b_c_Å": {"HSE06": [4.16, 4.16, 5.926], "DD-r²SCAN": [4.144, 4.144, 5.91], "r²SCAN": [4.153, 4.153, 5.922]}, "volume_per_atom_Å3": {"HSE06": 25.64, "DD-r²SCAN": 25.38, "r²SCAN": 25.54}, "bulk_modulus_GPa": {"HSE06": 64, "DD-r²SCAN": 66, "r²SCAN": 64}, "elastic_constants_in_HSE06_GPa": {"C11": 119, "C12": 24, "C13": 47, "C33": 100, "C44": 47, "C66": 25}, "band_gap_eV": {"HSE06": 0.61, "DD-r²SCAN": 0.67, "r²SCAN": 0.3}, "gap_under_pressure_meV_per_GPa": {"HSE06": 103.9, "DD-r²SCAN": 99.5, "r²SCAN": 96.0}, "dipole_to_add_per_unit_charge_for_the_conduction_band_in_HSE06_eV": [5.9, 5.9, 8.3, 0.0, 0.0, 0.0]}, "states": [{"charge": 1, "net_spin_μB": 2, "structure_in_HSE06": {"point_group_within_0.04_Å": "-42m", "in_words": "One Mo has 4 As at 2.48 Å, and lies on a site of Ga, which in the perfect crystal has 4 neighbours at a mean 2.49 Å. The largest moments, in μB, are 1.73 on Mo.", "nearest_atoms_Å": ["Mo 0.00 0.00 0.00", "As 2.08 0.00 -1.35", "As 0.00 -2.08 1.35", "As -2.08 0.00 -1.35", "As 0.00 2.08 1.35"]}, "Bader_charges_and_volumes_in_HSE06": "Mo +0.93 e and 20.7 Å³; the perfect host's As -0.83 e and 31.3 Å³; the perfect host's Ga +0.83 e and 17.1 Å³; the perfect host's In +0.84 e and 22.9 Å³", "elastic_dipole_eV": {"HSE06": [2.7, 2.7, -0.5, 0.0, 0.0, 0.0], "DD-r²SCAN": [3.0, 3.0, -0.2, 0.0, 0.0, 0.0], "r²SCAN": [2.9, 2.9, -0.1, 0.0, 0.0, 0.0]}, "relaxation_volume_Å3": {"HSE06": 4.2, "DD-r²SCAN": 4.9, "r²SCAN": 4.9}, "relaxation_volume_with_the_Fermi_level_at_the_conduction_band_Å3": {"HSE06": 20.8, "DD-r²SCAN": 20.9, "r²SCAN": 20.3}, "slopes_of_the_formation_energy": {"meV_per_%_of_biaxial_strain": {"(0 0 1)": {"HSE06": -59, "DD-r²SCAN": -63, "r²SCAN": -60}}, "meV_per_%_of_strain_under_uniaxial_stress": {"[1 0 0]": {"HSE06": -29, "DD-r²SCAN": -31, "r²SCAN": -30}}}}], "agreement_of_the_methods": "Each of the defect's volumes and slopes has 3 methods. Of the 4 that aren't close to zero, they agree on every sign, and their range is a median 7% of the largest size.", "series_in_HSE06": {"hydrostatic_pressure": {"volume_change_%": [-1.5, 0.0, 1.5], "pressure_GPa": [1.0, 0.0, -0.92], "band_gap_eV": [0.708, 0.608, 0.509], "charge_+1": {"change_in_formation_energy_meV": [26, 0, -24], "the_same_at_the_conduction_band_meV": [126, 0, -123], "mean_distance_from_Mo_to_its_4_nearest_As_Å": [2.471, 2.48, 2.489]}}, "biaxial_strain_on_(0 0 1)": {"strain_%": [-2.0, -1.0, 0.0, 1.0, 2.0], "stress_GPa": [-2.12, -1.02, 0.0, 0.96, 1.85], "volume_change_per_unit_strain": 1.05, "band_gap_eV": [0.675, 0.645, 0.608, 0.566, 0.484], "rise_of_the_valence_top_beyond_its_mean_slope_meV": [7, 2, 0, 1, 41], "what_spin–orbit_coupling_would_add_to_that_rise_meV": [1, 0, 0, 0, -10], "charge_+1": {"change_in_formation_energy_meV": [120, 59, 0, -58, -78], "the_same_at_the_conduction_band_meV": [187, 96, 0, -100, -202], "mean_distance_from_Mo_to_its_4_nearest_As_Å": [2.466, 2.473, 2.48, 2.488, 2.495]}}, "uniaxial_stress_along_[1 0 0]": {"strain_%": [-1.0, 0.0, 1.0], "stress_GPa": [-0.99, 0.0, 0.95], "volume_change_per_unit_strain": 0.52, "band_gap_eV": [0.587, 0.608, 0.552], "rise_of_the_valence_top_beyond_its_mean_slope_meV": [39, 0, 36], "what_spin–orbit_coupling_would_add_to_that_rise_meV": [-29, 0, -25], "charge_+1": {"change_in_formation_energy_meV": [67, 0, 6], "the_same_at_the_conduction_band_meV": [46, 0, -50], "mean_distance_from_Mo_to_its_4_nearest_As_Å": [2.477, 2.48, 2.484]}}}, "run_times": ["HSE06 relaxation and search for lower states of the perfect supercell, in the DFT code (256 atoms): 104 s on one H200.", "HSE06 relaxation and search for lower states, in the DFT code (256 atoms): 110 s on one H100.", "HSE06 relaxations and searches for lower states under strain of the perfect supercell, in the DFT code, 3 runs (256 atoms): 194 to 353 s each on one H200.", "HSE06 relaxations and searches for lower states under strain, in the DFT code (256 atoms): 807 s on one H100.", "DD-r²SCAN relaxation and search for lower states of the perfect supercell, in the DFT code (256 atoms): 133 s on one H200.", "DD-r²SCAN relaxation and search for lower states, in the DFT code (256 atoms): 141 s on one H100.", "r²SCAN relaxation and search for lower states of the perfect supercell, in the DFT code (256 atoms): 312 s on 32 vCPUs (AMD EPYC).", "r²SCAN relaxation and search for lower states, in the DFT code (256 atoms): 934 s on 32 vCPUs (AMD EPYC 9755)."]}